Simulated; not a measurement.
{"series": "Pairs of Y on a site of Hf with a defect on a site of O in polar Hf0.5Zr0.5O2 with its cations ordered, at the charge 0", "what_changes": "the partner", "about": "These values are gathered from the members' own records, and the series may have further members that aren't given here. A pair of members is compared in the methods that have both. The methods disagree on it if two put it in opposite orders, each by more than any stated margin, and it's otherwise too close to tell if one is within that margin. Signs are counted likewise. A percentage is null where the mean size is within the margin. Agreement between methods doesn't show that they're right.", "quantities": [{"quantity": "the relaxation volume, in Å³", "methods_and_checks": ["Plane-wave PAW DFT, from supercells' stresses, with each method on its own lattice. Against measurements, and as a share of their mean size, HSE06 missed the volumes of 12 dopants in Si, Ge, GaAs and diamond by 20% on average, the pressure shifts of 16 levels in Si, Ge, GaAs and InP by 19%, and the traceless dipoles of 6 defects in Si and diamond by 26%, with every clear sign right. Most of those levels' shifts are largely the band's own. No other host was checked, and so no oxide or nitride."], "members": [{"member": "F on a site of O", "HSE06": 6.8, "DD-r²SCAN": 6.7, "r²SCAN": 6.9}, {"member": "a vacancy of O", "HSE06": 4.4, "DD-r²SCAN": 4.6, "r²SCAN": 4.8}], "agreement": {"margin": 0.7, "all methods": {"on_each_member's_sign": {"agree": 2, "disagree": 0}, "on_each_pair's_order": {"agree": 1, "disagree": 0}}, "DD-r²SCAN against HSE06": {"on_each_member's_sign": {"agree": 2, "disagree": 0}, "on_each_pair's_order": {"agree": 1, "disagree": 0}, "mean_difference": 0.05, "mean_absolute_difference_as_percent_of_the_mean_size": 2.7, "mean_absolute_difference_in_changes_between_members_as_percent_of_their_mean_size": 12.5}, "r²SCAN against HSE06": {"on_each_member's_sign": {"agree": 2, "disagree": 0}, "on_each_pair's_order": {"agree": 1, "disagree": 0}, "mean_difference": 0.25, "mean_absolute_difference_as_percent_of_the_mean_size": 4.5, "mean_absolute_difference_in_changes_between_members_as_percent_of_their_mean_size": 12.5}}}]}